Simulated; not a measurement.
{"formula": "NaRaTaSe4", "space_group": "P2_1/m", "property": "Bader charges", "method": {"name": "r²SCAN+rVV10, with Bader's analysis of the density", "program": "our DFT code", "known_error": "In our tests on over 100 crystals, our DFT code's and VASP's mean charges of an element differed by 0.01 e in the median, and by about 0.3 e at most, in perchlorates, where our DFT code's match a calculation with all the electrons."}, "notes": ["Sites are numbered by element in the order of the structure's list, and are given only where an element's atoms differ by 0.05 e or more.", "A Bader charge is not an oxidation state: in a salt it's usually smaller, and in an alloy it also counts how the atoms share the space.", "Our own script averages the atoms' charges, and gives any maximum of the density on a bond between two like atoms of a non-metal or metalloid to those atoms.", "The values leave out spin–orbit coupling.", "The remaining notes are on the crystal's structure and ground state.", "Nearly all the compounds of Ra from which the hull is built are copies of like elements' compounds, so a missing competing phase is likelier than usual.", "The gap in r²SCAN+rVV10 is typically 20 to 30% too narrow, by our tests."], "caution": "The crystal's structure or ground state is in some doubt; see the notes after the results.", "structure": {"cell": {"a": 6.998, "b": 7.207, "c": 9.027, "beta": 107.86}, "sites": [["Na", "2e", 0.2324, 0.25, 0.0513], ["Ra", "2e", 0.2624, 0.25, 0.5684], ["Ta", "2e", 0.7844, 0.25, 0.1851], ["Se", "2e", 0.5868, 0.25, 0.9209], ["Se", "2e", 0.5945, 0.25, 0.3676], ["Se", "4f", 0.0097, 0.5085, 0.2392]], "relaxed_in": "r²SCAN+rVV10", "starting_structure": "a guess, made by putting other elements into another crystal's structure, with its cell estimated from like compounds, by learned potentials and a fit to DFT's volumes"}, "values": {"mean_charges_e": {"Na": 0.88, "Ra": 1.53, "Ta": 1.81, "Se": -1.06}, "charges_of_unlike_sites_e": {"Se1": -1.03, "Se2": -1.12, "Se3": -1.04}, "mean_basin_volumes_Å3": {"Na": 10.5, "Ra": 32.1, "Ta": 15.8, "Se": 39.6}}, "ground_state": {"method": "r²SCAN+rVV10", "program": "our DFT code", "energy_above_hull_meV_per_atom": 11, "magnetic_order": "none"}, "notes_on_the_results": {"notes": ["The remaining notes are on the crystal's structure and ground state.", "Started from a learned potential's guess instead, DFT relaxes the crystal into another form, with space group P2_1/m and 30.61 Å³ per atom, which is 8 meV per atom lower, and which the energy above the hull doesn't count."]}, "run_times": {"this_property": ["Our DFT code, r²SCAN+rVV10 single point with Bader charges (14 atoms, 100 k-points): 23 s on 16 vCPUs (Intel Xeon)."]}}